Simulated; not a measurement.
{"material": "Fm-3m RbF(100) on I-42d CuInSe₂(110)", "family": "junctions of semiconductors and insulators", "design": {"substrate": "CuInSe2", "film": "RbF", "fit": 1}, "method": "One abrupt interface between two stoichiometric slabs in vacuum, at 0 K, with the film strained to the substrate. Indices are on the axes of each space group's standard setting. Each crystal was relaxed beforehand in r²SCAN+rVV10 in VASP. The learned potential PET-MAD ranked its faces and endings, and with D3 chose the arrangement, and but for magnetic metals and some other magnets set the film's thinning and inner displacements and each slab's far face, which DFT holds as they are. r²SCAN+rVV10 in our DFT code (PAW, 480 eV, dipole correction) relaxed up to 6 Å on each side of the interface, and the same atoms of each slab alone, for up to three pairs of endings. The values are those of the pair with the highest work of separation less the cost of its two cuts, which is the potential's less what the bare slabs gain in DFT. Band edges are those of the unstrained bulk crystals in HSE06, plus any spin–orbit shift from r²SCAN in VASP, lined up by the atoms' potentials in each slab's middle, and followed to the interface along any field there.", "check_against_measurements": {"summary": "The valence offsets were compared with published measurements on 103 pairs, whatever face was measured, and the conduction offsets on 40, many of them derived from measured gaps. They were 0.91 and 0.93 eV off (root mean square). Half of the valence offsets were within 0.38 eV, but 19 missed by over 1 eV, and the worst by 3.9 eV. Sorted afterwards, those with a face that is said to be made neutral by a partly filled plane, or with a warning of a field, did no better than predicting no change, and those with a gap of over 6 eV were about 1.2 eV off. The work and the dipole are unchecked. About a fifth of the library was added after this comparison: most of its magnets, ordered alloys and semimetals, every crystal of over 24 atoms, and those with Pr, Nd or a noble gas.", "properties": {"valence offset": {"bar": "missed, with a mean error in a change of 0.92 eV, against a bar of 0.35 and 1.76 for predicting no change", "least_change_taken_as_resolved": "0.95 eV"}, "conduction offset": {"bar": "missed, with a mean error in a change of 0.70 eV, against a bar of 0.35 and 1.42 for predicting no change", "least_change_taken_as_resolved": "0.95 eV"}}}, "known_limit": "Our DFT code often warns that a k-mesh, which is shifted off Γ, lacks the crystal's symmetry. For 107 bulk crystals with that warning, the HSE06 gaps were within 0.1 eV of VASP's. Its effect on the slabs is untested.", "warnings": ["Nothing tests how far the two crystals would react in time, or whether this interface could be grown. Other faces, endings or oxygen contents can give very different values."], "caution": "Some of these results are doubtful; see the notes after them.", "substrate": {"formula": "CuInSe2", "space_group": "I-42d", "lattice_lengths_A": [5.786, 5.786, 11.613], "face": "(110)", "cells_in_the_ending": 1, "outer_planes_before_relaxing": "CuInSe₂, CuInSe₂ at 2.2 Å", "on_the_relaxed_bare_face": "each element's outermost atom lies at a depth of 0.0 Å for Se, 0.8 Å for In and 0.9 Å for Cu", "hse06_gap_eV": 0.74, "r2scan_rvv10_gap_without_spin_orbit_coupling_eV": 0.03, "spin_orbit_coupling_included": true, "bare_ionisation_energy_eV": 5.54, "bare_electron_affinity_eV": 4.8}, "film": {"formula": "RbF", "space_group": "Fm-3m", "lattice_lengths_A": [5.588, 5.588, 5.588], "face": "(100)", "cells_in_the_ending": 1, "outer_planes_before_relaxing": "RbF, RbF at 2.8 Å", "on_the_relaxed_bare_face": "each element's outermost atom lies at a depth of 0.0 Å for Rb and 0.1 Å for F", "note": "The lattice lengths are the unstrained crystal's, and the bare levels the strained film's.", "hse06_gap_eV": 7.74, "r2scan_rvv10_gap_without_spin_orbit_coupling_eV": 6.35, "spin_orbit_coupling_included": true, "bare_ionisation_energy_eV": 7.33, "bare_electron_affinity_eV": -0.41}, "fit": "6 cells of RbF(100) on 2 of CuInSe₂(110), with [011] along [1-10], in 95.0 Å² and 172 atoms; the film is strained by +3.5% and −2.0% in the plane and −0.1% along its normal", "values": {"valence_offset_eV": -3.41, "conduction_offset_eV": 3.59, "work_of_separation_J_per_m2": 0.33, "shortest_distance_across_A": 2.09, "interface_dipole_eV": -1.62, "alignment": "straddling (type I), with the lower conduction edge in CuInSe₂ and the higher valence edge in CuInSe₂"}, "standard_errors": {}, "definitions": {"valence_offset_eV": "The film's valence edge less the substrate's.", "conduction_offset_eV": "The film's conduction edge less the substrate's.", "work_of_separation_J_per_m2": "The energy to part the interface into two relaxed slabs, with the film still strained.", "shortest_distance_across_A": "The shortest distance between an atom of the substrate and one of the film.", "interface_dipole_eV": "How far joining raises the film's levels against the substrate's, from where a common vacuum level puts them."}, "search": ["the learned potential PET-MAD, with D3's dispersion, relaxed 32 placings, and has a work of separation of 0.37 J/m² for this one", "CuInSe₂ ends, before relaxing and in one cell of its face, in CuInSe₂, CuInSe₂ at 2.2 Å", "RbF ends, before relaxing and in one cell of its face, in RbF, RbF at 2.8 Å"], "other_endings": [], "bonding": "shortest distance across 2.09 Å (F–In, the film's atom first); contacts within 1.17 times their covalent radii and 0.7 Å of both atoms' shortest: F–In 1.1 per nm² at 2.09 Å, Rb–Se 6.3 per nm² at 3.30–3.70 Å", "structure": {"cell_A": [[4.713, 6.689, 0.0], [-9.493, 6.689, 0.0], [0.0, 0.0, 56.0]], "symbols": "Se Cu In Se Se Cu In Se Se Cu In Se Se Cu In Se Se Cu In Se Se Cu In Se Se Cu In Se Se Cu In Se Se Cu In Se Se Cu In Se Se Cu In Se Se Cu In Se Se Cu In Se Se Cu In Se Se Cu In Se Se Cu In Se Se Cu In Se Se Cu In Se Se Cu In Se Se Cu In Se Se Cu In Se Se Cu In Se Rb F Rb F Rb F Rb F Rb F Rb F Rb F Rb F Rb F Rb F Rb F Rb F Rb F Rb F Rb F Rb F Rb F Rb F Rb F Rb F Rb F Rb F Rb F Rb F Rb F Rb F Rb F Rb F Rb F Rb F Rb F Rb F Rb F Rb F Rb F Rb F Rb F Rb F Rb F Rb F Rb F Rb F", "substrate_atoms": 88, "positions_from_the_learned_potential_A": [[-4.78, 10.77, 7.78], [-6.83, 9.76, 8.5], [-1.91, 6.52, 8.49], [-6.94, 7.62, 7.62], [1.19, 4.34, 9.83], [-6.18, 6.82, 9.72], [-3.58, 9.95, 9.93], [-3.76, 7.38, 10.06], [-7.21, 7.45, 11.83], [4.7, 6.68, 11.94], [2.36, 3.38, 11.95], [-4.69, 10.96, 12.09], [-3.51, 7.63, 13.88], [-1.2, 3.34, 14.0], [-5.94, 6.69, 14.0], [1.1, 4.08, 14.12], [-4.84, 10.77, 15.92], [2.36, 3.34, 16.05], [0.0, 0.0, 16.05], [-7.06, 7.63, 16.17], [1.24, 4.28, 17.97], [-5.94, 6.69, 18.09], [-3.59, 10.03, 18.09], [-3.65, 7.42, 18.22], [-7.2, 7.42, 20.01], [0.0, 0.0, 20.14], [2.36, 3.34, 20.14], [-4.7, 10.97, 20.26], [-3.51, 7.63, 22.06], [-1.2, 3.34, 22.18], [-5.94, 6.69, 22.18], [1.1, 4.08, 22.31], [-4.82, 10.76, 24.1], [-7.12, 10.02, 24.26], [4.69, 6.68, 24.22], [-7.07, 7.6, 24.36], [1.17, 4.36, 26.07], [-6.11, 6.84, 26.47], [-3.44, 10.08, 26.23], [-3.72, 7.48, 26.37], [-7.25, 7.32, 28.52], [-4.5, 13.11, 27.67], [-6.83, 9.6, 27.57], [-4.73, 10.87, 28.37], [-2.39, 4.08, 7.78], [0.28, 9.76, 8.5], [-9.01, 6.52, 8.49], [0.16, 7.62, 7.62], [-5.91, 4.34, 9.83], [0.92, 6.82, 9.72], [-1.19, 3.27, 9.93], [3.34, 7.38, 10.06], [-0.11, 7.45, 11.83], [-2.4, 6.68, 11.94], [-4.74, 3.38, 11.95], [-2.3, 4.27, 12.09], [-1.12, 0.94, 13.88], [-3.59, 10.03, 14.0], [1.16, 6.69, 14.0], [-1.29, 10.77, 14.12], [-2.45, 4.08, 15.92], [-0.03, 10.03, 16.05], [-2.39, 6.69, 16.05], [0.05, 7.63, 16.17], [-5.86, 4.28, 17.97], [1.16, 6.69, 18.09], [-1.2, 3.34, 18.09], [3.46, 7.42, 18.22], [-0.1, 7.42, 20.01], [-2.39, 6.69, 20.14], [-0.03, 10.03, 20.14], [-2.31, 4.28, 20.26], [-1.12, 0.94, 22.06], [-3.59, 10.03, 22.18], [1.16, 6.69, 22.18], [-1.29, 10.77, 22.31], [-2.48, 4.08, 24.07], [-4.8, 3.39, 24.29], [-2.42, 6.68, 24.24], [-0.0, 7.65, 24.33], [-5.78, 4.38, 26.25], [0.97, 6.79, 26.33], [-1.22, 3.32, 26.23], [3.35, 7.41, 26.32], [0.04, 7.37, 28.41], [-2.02, 6.58, 27.7], [0.13, 9.9, 28.29], [-2.23, 4.3, 28.37], [0.03, 7.49, 48.38], [-2.73, 6.93, 48.33], [-2.72, 6.95, 45.59], [-2.33, 4.15, 45.62], [-5.49, 6.38, 42.8], [-2.73, 6.94, 42.8], [-2.73, 6.94, 40.01], [-3.13, 9.72, 40.01], [-5.49, 6.38, 37.22], [-2.73, 6.94, 37.22], [-2.76, 6.95, 34.44], [-5.48, 6.32, 34.34], [-5.51, 6.49, 31.45], [-2.75, 6.94, 31.74], [3.19, 5.26, 48.38], [0.43, 4.71, 48.33], [0.44, 4.72, 45.59], [0.83, 1.92, 45.62], [-2.33, 4.15, 42.8], [0.43, 4.71, 42.8], [0.43, 4.71, 40.01], [0.03, 7.5, 40.01], [-2.33, 4.15, 37.22], [0.43, 4.71, 37.22], [0.45, 4.7, 34.46], [-2.39, 4.15, 34.42], [-2.2, 4.2, 31.69], [0.47, 4.68, 31.76], [-3.14, 9.72, 48.38], [-5.9, 9.16, 48.33], [-5.89, 9.18, 45.59], [-5.49, 6.38, 45.62], [0.84, 1.92, 42.8], [-5.9, 9.17, 42.8], [-5.9, 9.17, 40.01], [3.19, 5.27, 40.01], [0.84, 1.92, 37.22], [-5.9, 9.17, 37.22], [-5.88, 9.17, 34.39], [0.84, 1.93, 34.4], [0.8, 1.91, 31.57], [-5.92, 9.21, 31.68], [-2.33, 4.15, 48.38], [-5.09, 3.59, 48.33], [-5.08, 3.6, 45.59], [0.03, 7.5, 45.62], [-3.13, 9.72, 42.8], [-5.09, 3.59, 42.8], [-5.09, 3.59, 40.01], [-5.49, 6.38, 40.01], [-3.13, 9.72, 37.22], [-5.09, 3.59, 37.22], [-5.1, 3.6, 34.49], [-3.08, 9.73, 34.32], [-3.22, 9.71, 31.43], [-5.22, 3.78, 30.19], [0.84, 1.92, 48.38], [-1.93, 1.36, 48.33], [-1.91, 1.37, 45.59], [3.19, 5.27, 45.62], [0.03, 7.5, 42.8], [-1.92, 1.36, 42.8], [-1.92, 1.36, 40.01], [-2.33, 4.15, 40.01], [0.03, 7.5, 37.22], [-1.92, 1.36, 37.22], [-1.9, 1.35, 34.46], [0.01, 7.55, 34.43], [0.02, 7.37, 31.7], [-2.01, 1.43, 31.77], [-5.49, 6.38, 48.38], [-8.25, 5.82, 48.33], [-8.24, 5.83, 45.59], [-3.14, 9.73, 45.62], [3.19, 5.27, 42.8], [-8.25, 5.82, 42.8], [-8.25, 5.82, 40.01], [0.84, 1.92, 40.01], [3.19, 5.27, 37.22], [-8.25, 5.82, 37.22], [-8.26, 5.83, 34.41], [3.19, 5.26, 34.4], [3.19, 5.32, 31.54], [-3.5, 12.47, 31.72]], "relaxed_positions_A": [[-4.78, 10.77, 7.78], [-6.83, 9.76, 8.5], [-1.91, 6.52, 8.49], [-6.94, 7.62, 7.62], [1.19, 4.34, 9.83], [-6.18, 6.82, 9.72], [-3.58, 9.95, 9.93], [-3.76, 7.38, 10.06], [-7.21, 7.45, 11.83], [4.7, 6.68, 11.94], [2.36, 3.38, 11.95], [-4.69, 10.96, 12.09], [-3.51, 7.63, 13.88], [-1.2, 3.34, 14.0], [-5.94, 6.69, 14.0], [1.1, 4.08, 14.12], [-4.84, 10.77, 15.92], [2.36, 3.34, 16.05], [0.0, 0.0, 16.05], [-7.06, 7.63, 16.17], [1.24, 4.28, 17.97], [-5.94, 6.69, 18.09], [-3.59, 10.03, 18.09], [-3.65, 7.42, 18.22], [-7.2, 7.42, 20.01], [0.0, 0.0, 20.14], [2.36, 3.34, 20.14], [-4.7, 10.97, 20.26], [-3.51, 7.63, 22.06], [-1.2, 3.34, 22.18], [-5.94, 6.69, 22.18], [1.1, 4.08, 22.31], [-4.82, 10.76, 24.11], [-7.12, 10.03, 24.24], [4.7, 6.67, 24.21], [-7.07, 7.62, 24.36], [1.18, 4.35, 26.08], [-6.1, 6.82, 26.46], [-3.45, 10.08, 26.24], [-3.73, 7.48, 26.37], [-7.24, 7.29, 28.52], [-4.5, 13.13, 27.68], [-6.84, 9.59, 27.6], [-4.74, 10.88, 28.38], [-2.39, 4.08, 7.78], [0.28, 9.76, 8.5], [-9.01, 6.52, 8.49], [0.16, 7.62, 7.62], [-5.91, 4.34, 9.83], [0.92, 6.82, 9.72], [-1.19, 3.27, 9.93], [3.34, 7.38, 10.06], [-0.11, 7.45, 11.83], [-2.4, 6.68, 11.94], [-4.74, 3.38, 11.95], [-2.3, 4.27, 12.09], [-1.12, 0.94, 13.88], [-3.59, 10.03, 14.0], [1.16, 6.69, 14.0], [-1.29, 10.77, 14.12], [-2.45, 4.08, 15.92], [-0.03, 10.03, 16.05], [-2.39, 6.69, 16.05], [0.05, 7.63, 16.17], [-5.86, 4.28, 17.97], [1.16, 6.69, 18.09], [-1.2, 3.34, 18.09], [3.46, 7.42, 18.22], [-0.1, 7.42, 20.01], [-2.39, 6.69, 20.14], [-0.03, 10.03, 20.14], [-2.31, 4.28, 20.26], [-1.12, 0.94, 22.06], [-3.59, 10.03, 22.18], [1.16, 6.69, 22.18], [-1.29, 10.77, 22.31], [-2.48, 4.07, 24.08], [-4.78, 3.39, 24.28], [-2.42, 6.67, 24.23], [-0.0, 7.66, 24.33], [-5.78, 4.38, 26.25], [0.99, 6.78, 26.32], [-1.21, 3.32, 26.23], [3.35, 7.4, 26.32], [0.04, 7.36, 28.4], [-2.02, 6.59, 27.7], [0.13, 9.89, 28.3], [-2.23, 4.32, 28.37], [0.03, 7.49, 48.38], [-2.73, 6.93, 48.33], [-2.72, 6.94, 45.59], [-2.33, 4.15, 45.62], [-5.49, 6.38, 42.8], [-2.73, 6.94, 42.8], [-2.73, 6.94, 40.01], [-3.13, 9.72, 40.01], [-5.49, 6.38, 37.22], [-2.73, 6.94, 37.22], [-2.76, 6.96, 34.44], [-5.48, 6.32, 34.35], [-5.51, 6.49, 31.45], [-2.75, 6.95, 31.76], [3.19, 5.26, 48.38], [0.43, 4.7, 48.33], [0.44, 4.72, 45.59], [0.84, 1.92, 45.62], [-2.33, 4.15, 42.8], [0.43, 4.71, 42.8], [0.43, 4.71, 40.01], [0.03, 7.49, 40.01], [-2.33, 4.15, 37.22], [0.43, 4.71, 37.22], [0.45, 4.69, 34.46], [-2.38, 4.15, 34.43], [-2.2, 4.2, 31.69], [0.47, 4.68, 31.78], [-3.14, 9.72, 48.38], [-5.9, 9.16, 48.33], [-5.89, 9.17, 45.59], [-5.49, 6.38, 45.62], [0.84, 1.92, 42.8], [-5.89, 9.17, 42.8], [-5.89, 9.17, 40.01], [3.19, 5.26, 40.01], [0.84, 1.92, 37.22], [-5.89, 9.17, 37.22], [-5.88, 9.17, 34.39], [0.85, 1.93, 34.42], [0.8, 1.9, 31.57], [-5.92, 9.21, 31.69], [-2.33, 4.15, 48.38], [-5.09, 3.59, 48.33], [-5.08, 3.6, 45.59], [0.03, 7.5, 45.62], [-3.13, 9.72, 42.8], [-5.09, 3.59, 42.8], [-5.09, 3.59, 40.01], [-5.49, 6.38, 40.01], [-3.13, 9.72, 37.22], [-5.09, 3.59, 37.22], [-5.1, 3.6, 34.49], [-3.07, 9.73, 34.34], [-3.23, 9.71, 31.43], [-5.22, 3.77, 30.21], [0.84, 1.92, 48.38], [-1.93, 1.36, 48.33], [-1.91, 1.37, 45.59], [3.19, 5.27, 45.62], [0.03, 7.49, 42.8], [-1.92, 1.36, 42.8], [-1.92, 1.36, 40.01], [-2.33, 4.15, 40.01], [0.03, 7.49, 37.22], [-1.92, 1.36, 37.22], [-1.9, 1.34, 34.46], [0.01, 7.55, 34.45], [0.02, 7.36, 31.7], [-2.01, 1.43, 31.79], [-5.49, 6.38, 48.38], [-8.25, 5.82, 48.33], [-8.24, 5.83, 45.59], [-3.14, 9.73, 45.62], [3.19, 5.26, 42.8], [-8.25, 5.82, 42.8], [-8.25, 5.82, 40.01], [0.84, 1.92, 40.01], [3.19, 5.26, 37.22], [-8.25, 5.82, 37.22], [-8.26, 5.83, 34.41], [3.19, 5.26, 34.41], [3.19, 5.32, 31.54], [-3.51, 12.47, 31.74]], "largest_force_eV_per_A": 0.032}, "notes_on_the_results": {"warnings": ["r²SCAN all but closes CuInSe₂'s gap, so its edges are less sure.", "The joined cell has rearranged, moving an atom of F in RbF by 1.4 Å, and another search could end elsewhere."]}, "run_times": ["structure search with the learned potential PET-MAD and D3 (172 atoms): 331 s on 16 vCPUs (AMD EPYC).", "r²SCAN+rVV10 potentials and edges of a bulk crystal in our DFT code, 2 runs (2 to 8 atoms): 7 to 10 s each on 16 vCPUs (AMD EPYC).", "HSE06 band edges of a bulk crystal in our DFT code, 2 runs (2 to 8 atoms): 4 to 13 s each on 16 vCPUs (AMD EPYC).", "r²SCAN+rVV10 relaxation of a slab in our DFT code, 3 runs (84 to 172 atoms): 22 to 374 s each on 16 vCPUs (AMD EPYC, Intel Xeon).", "r²SCAN+rVV10 single point of a slab in our DFT code, 3 runs (84 to 172 atoms): 34 to 351 s each on 16 vCPUs (AMD EPYC, Intel Xeon)."]}